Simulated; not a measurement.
{"material": "P6₂22 NbSi₂(10-10) on Pnma Sb₂Se₃(100)", "family": "metals on semiconductors and insulators", "design": {"substrate": "Sb2Se3", "film": "NbSi2", "fit": 1}, "method": "One abrupt interface between two stoichiometric slabs in vacuum, at 0 K, with the film strained to the substrate. Indices are on the axes of each space group's standard setting. Each crystal was relaxed beforehand in r²SCAN+rVV10 in VASP. The learned potential PET-MAD ranked its faces and endings, and with D3 chose the arrangement, and but for magnetic metals and some other magnets set the film's thinning and inner displacements and each slab's far face, which DFT holds as they are. r²SCAN+rVV10 in our DFT code (PAW, 480 eV, dipole correction) relaxed up to 6 Å on each side of the interface, and the same atoms of each slab alone, for up to three pairs of endings. The values are those of the pair with the highest work of separation less the cost of its two cuts, which is the potential's less what the bare slabs gain in DFT. Band edges are those of the unstrained bulk crystals in HSE06, plus any spin–orbit shift from r²SCAN in VASP, lined up by the atoms' potentials in each slab's middle, and followed to the interface along any field there.", "check_against_measurements": {"summary": "The barriers were compared with published measurements on 249 pairs, whatever face was measured and with a pair's two barriers related by its measured gap, and were 0.45 eV off for electrons and 0.53 for holes (root mean square), with the largest misses on wide gaps. Their differences between two substrates under one metal beat predicting none, though for electrons only narrowly without the gaps of over 5 eV, but those between two metals on one substrate didn't: they were 0.44 eV off against 0.38, though 70% of those measured at 0.2 eV or more had the right sign. The works were compared with those of 62 pairs, mostly from liquid drops on ceramics or glass and then raised by 28% (the median by which the solid metals' calculated surface energies exceed their liquids' measured surface tensions), and were 0.76 J/m² too high on average, most of all on nitrides, SiC and diamond, and their differences were worse than predicting none (1.04 against 0.54 J/m²). The dipole is unchecked. Where two metals' barriers were calculated to differ by 0.65 eV or more, the measured difference was typically a third of that, so a ranking of metals is the calculation's, and may not hold in real contacts. The 25 electron barriers that were calculated at 0.6 eV or less, with 1.5 eV or more for holes, were 0.5 eV too low on average. About a fifth of the library was added after this comparison: most of its magnets, ordered alloys and semimetals, every crystal of over 24 atoms, and those with Pr, Nd or a noble gas. Eleven electron barriers with those metals, seven of them Cr's, were then 0.77 eV off, or 0.43 without Cr on BN, which was 2.2 eV too low. Three more were stopped unfinished.", "properties": {"electron barrier": {"bar": "missed, with an error in a change of substrate of 0.63 eV, against a bar of 0.40 and 1.31 for predicting no change", "least_change_taken_as_resolved": "0.65 eV"}, "hole barrier": {"bar": "missed, with an error in a change of substrate of 0.80 eV, against a bar of 0.40 and 1.71 for predicting no change", "least_change_taken_as_resolved": "0.8 eV"}}, "failed": {"a barrier's change between two metals on one substrate": "an error of 0.44 eV, against a bar of 0.40 and 0.38 for predicting no change", "work of separation": "an error in a change of 1.04 J/m², against a bar of 0.45 and 0.54 for predicting no change"}}, "known_limit": "Against measurements of liquid metals on crystals with a gap, this method's works of separation did worse than predicting no change. They are those of ideal, clean faces, and can be many times the measured ones, above all on diamond, SiC and nitrides.", "warnings": ["Nothing tests how far the two crystals would react in time, or whether this interface could be grown. Other faces, endings or oxygen contents can give very different values."], "caution": "Some of these results are doubtful; see the notes after them.", "substrate": {"formula": "Sb2Se3", "space_group": "Pnma", "lattice_lengths_A": [11.993, 3.991, 11.636], "face": "(100)", "cells_in_the_ending": 1, "outer_planes_before_relaxing": "Se, SbSe at 0.9 Å, SbSe at 2.0 Å, SbSe at 3.0 Å", "on_the_relaxed_bare_face": "each element's outermost atom lies at a depth of 0.0 Å for Se and 0.9 Å for Sb", "hse06_gap_eV": 1.34, "r2scan_rvv10_gap_without_spin_orbit_coupling_eV": 1.12, "spin_orbit_coupling_included": true, "bare_ionisation_energy_eV": 5.48, "bare_electron_affinity_eV": 4.13}, "film": {"formula": "NbSi2", "space_group": "P6_222", "lattice_lengths_A": [4.785, 4.785, 6.576], "face": "(10-10)", "cells_in_the_ending": 1, "outer_planes_before_relaxing": "Nb, Si₂ at 0.7 Å, Si at 1.3 Å, Nb₂ at 2.1 Å", "on_the_relaxed_bare_face": "each element's outermost atom lies at a depth of 0.0 Å for Nb and 0.5 Å for Si", "note": "The lattice lengths are the unstrained crystal's, and the bare levels the strained film's.", "bare_work_function_eV": 3.55}, "fit": "3 cells of NbSi₂(10-10) on 2 of Sb₂Se₃(100), with [1-21-3] along [010], in 92.9 Å² and 161 atoms; the film is strained by +0.9% and −2.5% in the plane and +0.4% along its normal", "values": {"electron_barrier_eV": 0.12, "hole_barrier_eV": 1.22, "work_of_separation_J_per_m2": 1.46, "shortest_distance_across_A": 2.4, "interface_dipole_eV": -0.7}, "standard_errors": {}, "definitions": {"electron_barrier_eV": "The substrate's conduction edge less the Fermi level.", "hole_barrier_eV": "The Fermi level less the substrate's valence edge.", "work_of_separation_J_per_m2": "The energy to part the interface into two relaxed slabs, with the film still strained.", "shortest_distance_across_A": "The shortest distance between an atom of the substrate and one of the film.", "interface_dipole_eV": "How far joining raises the film's levels against the substrate's, from where a common vacuum level puts them."}, "search": ["the learned potential PET-MAD, with D3's dispersion, relaxed 30 placings of 3 pairs of endings, and has a work of separation of 1.70 J/m² for this one", "Sb₂Se₃ ends, before relaxing and in one cell of its face, in Se, SbSe at 0.9 Å, SbSe at 2.0 Å, SbSe at 3.0 Å", "NbSi₂ ends, before relaxing and in one cell of its face, in Nb, Si₂ at 0.7 Å, Si at 1.3 Å, Nb₂ at 2.1 Å", "NbSi₂ is chiral, and the search may have laid it in either hand"], "other_endings": ["in the same DFT with NbSi₂ ending in Si₂, Si at 0.7 Å, Nb₂ at 1.4 Å, Si at 2.2 Å, which ranks 0.68 J/m² behind: electron barrier 0.05 eV, hole barrier 1.29 eV, dipole +0.29 eV and work of separation 0.72 J/m², with a bare work function of 4.47 eV for NbSi₂ and Si–Se nearest across (its joined cell's furthest atom, of Sb, moved 0.91 Å; less sure, for charge in r²SCAN's own bands)", "in the same DFT with NbSi₂ ending in Si₂, Nb at 0.7 Å, Si₂ at 1.3 Å, Si at 2.0 Å, which ranks 0.82 J/m² behind: electron barrier 0.74 eV, hole barrier 0.60 eV, dipole −0.14 eV and work of separation 0.86 J/m², with a bare work function of 4.74 eV for NbSi₂ and Si–Se nearest across (its joined cell's furthest atom, of Sb, moved 1.81 Å; less sure, for a rearranged joined cell and the start of a reaction or of mixing)"], "bonding": "shortest distance across 2.40 Å (Si–Se, the film's atom first); contacts within 1.17 times their covalent radii and 0.7 Å of both atoms' shortest: Si–Se 1.1 per nm² at 2.40 Å, Nb–Se 7.5 per nm² at 2.58–2.79 Å, Si–Sb 2.2 per nm² at 2.65–2.68 Å, Nb–Sb 2.2 per nm² at 3.13–3.38 Å", "structure": {"cell_A": [[7.983, 0.0, 0.0], [0.0, 11.636, 0.0], [0.0, 0.0, 50.4]], "symbols": "Se Sb Se Se Sb Sb Se Se Sb Se Se Sb Se Se Sb Sb Se Se Sb Se Se Sb Se Se Sb Sb Se Se Sb Se Se Sb Se Se Sb Sb Se Se Sb Se Se Sb Se Se Sb Sb Se Se Sb Se Se Sb Se Se Sb Sb Se Se Sb Se Se Sb Se Se Sb Sb Se Se Sb Se Se Sb Se Se Sb Sb Se Se Sb Se Si Si Si Nb Nb Si Si Si Nb Si Si Si Nb Nb Si Si Si Nb Si Si Si Nb Nb Si Si Si Nb Si Si Si Nb Nb Si Si Si Nb Si Si Si Nb Nb Si Si Si Nb Si Si Si Nb Nb Si Si Si Nb Si Si Si Nb Nb Si Si Si Nb Si Si Si Nb Nb Si Si Si Nb Si Si Si Nb Nb Si Si Si Nb", "substrate_atoms": 80, "positions_from_the_learned_potential_A": [[0.99, 2.22, 6.99], [2.99, 0.53, 7.86], [2.99, 5.28, 7.81], [1.0, 10.08, 8.99], [0.99, 4.04, 9.05], [2.99, 7.88, 9.97], [2.99, 1.49, 10.24], [0.99, 6.42, 11.07], [0.99, 11.21, 11.31], [2.99, 9.39, 12.14], [1.0, 3.57, 13.09], [2.99, 5.38, 13.87], [2.99, 0.63, 14.08], [1.0, 7.3, 14.97], [1.0, 2.0, 15.25], [2.99, 9.64, 15.97], [2.99, 4.33, 16.25], [1.0, 11.0, 17.14], [1.0, 6.26, 17.36], [2.99, 8.07, 18.14], [1.0, 2.25, 19.09], [2.99, 0.44, 19.87], [2.99, 5.18, 20.08], [1.0, 10.15, 20.97], [1.0, 3.82, 21.25], [2.99, 7.81, 21.97], [2.99, 1.49, 22.25], [1.0, 6.45, 23.14], [1.0, 11.2, 23.35], [2.99, 9.39, 24.13], [0.3, 3.61, 26.06], [3.28, 6.76, 25.72], [2.91, 0.83, 26.37], [1.34, 7.67, 27.3], [0.9, 1.76, 27.79], [3.0, 9.53, 28.07], [3.3, 2.72, 29.93], [1.06, 10.85, 30.07], [1.43, 5.01, 29.96], [3.64, 8.34, 30.43], [4.99, 2.22, 6.99], [6.98, 0.53, 7.86], [6.98, 5.28, 7.81], [4.99, 10.08, 8.99], [4.98, 4.04, 9.05], [6.98, 7.88, 9.97], [6.98, 1.49, 10.24], [4.99, 6.42, 11.07], [4.98, 11.21, 11.31], [6.99, 9.39, 12.14], [4.99, 3.57, 13.09], [6.99, 5.38, 13.87], [6.99, 0.63, 14.08], [4.99, 7.3, 14.97], [4.99, 2.0, 15.25], [6.99, 9.64, 15.97], [6.99, 4.33, 16.25], [4.99, 11.0, 17.14], [4.99, 6.26, 17.36], [6.99, 8.07, 18.14], [4.99, 2.25, 19.09], [6.99, 0.44, 19.87], [6.99, 5.18, 20.08], [4.99, 10.15, 20.97], [4.99, 3.82, 21.25], [6.99, 7.81, 21.97], [6.99, 1.49, 22.25], [4.99, 6.45, 23.14], [4.99, 11.2, 23.35], [6.99, 9.39, 24.13], [4.51, 4.36, 26.43], [6.75, 5.16, 27.54], [7.24, 11.62, 26.7], [5.06, 8.14, 26.97], [4.77, 1.88, 27.91], [7.0, 10.03, 28.77], [6.83, 3.58, 29.76], [4.93, 11.48, 29.76], [4.29, 5.77, 30.06], [7.87, 7.15, 30.4], [1.71, 1.25, 43.39], [6.4, 1.15, 43.41], [4.06, 1.21, 42.92], [2.89, 3.43, 42.23], [5.22, 10.61, 42.23], [5.39, 3.14, 41.62], [6.55, 0.95, 40.81], [1.55, 1.46, 40.8], [4.05, 1.2, 40.16], [2.98, 3.49, 39.53], [5.13, 10.56, 39.53], [2.72, 10.9, 38.88], [1.61, 1.53, 38.12], [6.5, 0.88, 38.12], [4.05, 1.21, 37.34], [5.21, 10.63, 36.7], [2.91, 3.41, 36.7], [5.38, 3.14, 36.04], [1.64, 1.56, 35.38], [6.48, 0.86, 35.39], [4.06, 1.21, 34.69], [2.95, 3.48, 34.02], [5.16, 10.57, 34.02], [5.38, 3.16, 33.05], [6.43, 0.89, 32.76], [1.71, 1.53, 32.72], [4.09, 1.19, 31.88], [4.37, 5.13, 43.39], [1.08, 5.03, 43.41], [6.72, 5.08, 42.92], [5.55, 7.31, 42.23], [7.88, 2.85, 42.23], [0.06, 7.02, 41.62], [1.23, 4.83, 40.81], [4.21, 5.34, 40.8], [6.71, 5.08, 40.16], [5.64, 7.36, 39.53], [7.8, 2.8, 39.53], [5.39, 3.14, 38.88], [4.27, 5.4, 38.12], [1.18, 4.76, 38.12], [6.71, 5.07, 37.34], [7.86, 2.87, 36.69], [5.58, 7.29, 36.72], [0.06, 7.02, 36.07], [4.3, 5.44, 35.42], [1.14, 4.73, 35.4], [6.71, 5.08, 34.71], [5.6, 7.33, 34.04], [7.83, 2.85, 33.97], [0.07, 7.02, 33.19], [1.18, 4.78, 32.62], [4.3, 5.4, 32.68], [6.7, 5.17, 31.9], [7.03, 9.01, 43.39], [3.74, 8.91, 43.41], [1.4, 8.96, 42.92], [0.23, 11.19, 42.23], [2.55, 6.73, 42.23], [2.72, 10.9, 41.62], [3.89, 8.71, 40.81], [6.87, 9.22, 40.8], [1.39, 8.96, 40.16], [0.32, 11.24, 39.53], [2.47, 6.68, 39.53], [0.06, 7.02, 38.88], [6.93, 9.28, 38.12], [3.84, 8.64, 38.12], [1.4, 8.96, 37.35], [2.54, 6.75, 36.71], [0.25, 11.17, 36.7], [2.73, 10.9, 36.04], [6.97, 9.31, 35.4], [3.82, 8.6, 35.44], [1.4, 8.96, 34.71], [0.3, 11.21, 34.01], [2.5, 6.7, 34.04], [2.73, 10.91, 33.06], [3.75, 8.68, 32.81], [6.98, 9.27, 32.75], [1.34, 8.92, 31.92]], "relaxed_positions_A": [[0.99, 2.22, 6.99], [2.99, 0.53, 7.86], [2.99, 5.28, 7.81], [1.0, 10.08, 8.99], [0.99, 4.04, 9.05], [2.99, 7.88, 9.97], [2.99, 1.49, 10.24], [0.99, 6.42, 11.07], [0.99, 11.21, 11.31], [2.99, 9.39, 12.14], [1.0, 3.57, 13.09], [2.99, 5.38, 13.87], [2.99, 0.63, 14.08], [1.0, 7.3, 14.97], [1.0, 2.0, 15.25], [2.99, 9.64, 15.97], [2.99, 4.33, 16.25], [1.0, 11.0, 17.14], [1.0, 6.26, 17.36], [2.99, 8.07, 18.14], [1.0, 2.25, 19.09], [2.99, 0.44, 19.87], [2.99, 5.18, 20.08], [1.0, 10.15, 20.97], [1.0, 3.82, 21.25], [2.99, 7.81, 21.97], [2.99, 1.49, 22.25], [1.0, 6.45, 23.14], [1.0, 11.2, 23.35], [2.99, 9.39, 24.13], [0.29, 3.67, 26.05], [3.25, 6.73, 25.78], [2.88, 0.75, 26.36], [1.31, 7.8, 27.29], [0.85, 1.78, 27.74], [3.02, 9.65, 28.03], [3.13, 2.57, 29.92], [1.07, 10.84, 30.0], [1.49, 5.08, 29.97], [3.63, 8.37, 30.43], [4.99, 2.22, 6.99], [6.98, 0.53, 7.86], [6.98, 5.28, 7.81], [4.99, 10.08, 8.99], [4.98, 4.04, 9.05], [6.98, 7.88, 9.97], [6.98, 1.49, 10.24], [4.99, 6.42, 11.07], [4.98, 11.21, 11.31], [6.99, 9.39, 12.14], [4.99, 3.57, 13.09], [6.99, 5.38, 13.87], [6.99, 0.63, 14.08], [4.99, 7.3, 14.97], [4.99, 2.0, 15.25], [6.99, 9.64, 15.97], [6.99, 4.33, 16.25], [4.99, 11.0, 17.14], [4.99, 6.26, 17.36], [6.99, 8.07, 18.14], [4.99, 2.25, 19.09], [6.99, 0.44, 19.87], [6.99, 5.18, 20.08], [4.99, 10.15, 20.97], [4.99, 3.82, 21.25], [6.99, 7.81, 21.97], [6.99, 1.49, 22.25], [4.99, 6.45, 23.14], [4.99, 11.2, 23.35], [6.99, 9.39, 24.13], [4.44, 4.35, 26.49], [6.69, 5.13, 27.61], [7.14, 11.65, 26.65], [5.04, 8.13, 26.96], [4.77, 1.82, 27.98], [7.06, 9.95, 28.64], [6.8, 3.47, 29.75], [5.03, 11.44, 29.76], [4.31, 5.83, 30.05], [7.85, 7.17, 30.42], [1.73, 1.24, 43.4], [6.42, 1.14, 43.42], [4.08, 1.2, 42.92], [2.91, 3.42, 42.24], [5.23, 10.6, 42.24], [5.4, 3.13, 41.62], [6.57, 0.94, 40.81], [1.57, 1.45, 40.81], [4.07, 1.19, 40.16], [2.99, 3.48, 39.53], [5.15, 10.55, 39.53], [2.74, 10.89, 38.89], [1.62, 1.51, 38.12], [6.52, 0.87, 38.12], [4.07, 1.19, 37.37], [5.22, 10.62, 36.7], [2.93, 3.41, 36.69], [5.4, 3.13, 36.01], [1.65, 1.55, 35.4], [6.49, 0.84, 35.4], [4.07, 1.19, 34.68], [2.96, 3.48, 34.01], [5.17, 10.54, 34.0], [5.35, 3.15, 33.1], [6.39, 0.89, 32.84], [1.78, 1.5, 32.84], [4.1, 1.19, 31.87], [4.39, 5.12, 43.4], [1.1, 5.02, 43.42], [6.74, 5.07, 42.92], [5.57, 7.3, 42.24], [7.89, 2.84, 42.24], [0.08, 7.01, 41.62], [1.25, 4.82, 40.81], [4.23, 5.33, 40.81], [6.73, 5.07, 40.16], [5.66, 7.35, 39.53], [7.81, 2.79, 39.53], [5.4, 3.13, 38.89], [4.28, 5.39, 38.12], [1.2, 4.75, 38.12], [6.73, 5.06, 37.36], [7.87, 2.86, 36.68], [5.59, 7.28, 36.71], [0.08, 7.01, 36.05], [4.33, 5.42, 35.41], [1.15, 4.72, 35.4], [6.73, 5.07, 34.71], [5.63, 7.3, 34.0], [7.81, 2.84, 33.91], [0.1, 7.01, 33.2], [1.16, 4.75, 32.61], [4.34, 5.39, 32.66], [6.73, 5.15, 31.93], [7.05, 9.0, 43.4], [3.76, 8.9, 43.42], [1.41, 8.95, 42.92], [0.25, 11.18, 42.24], [2.57, 6.72, 42.24], [2.74, 10.89, 41.62], [3.91, 8.7, 40.81], [6.89, 9.21, 40.81], [1.41, 8.95, 40.16], [0.33, 11.23, 39.53], [2.49, 6.67, 39.53], [0.08, 7.01, 38.89], [6.95, 9.27, 38.12], [3.86, 8.63, 38.12], [1.41, 8.95, 37.36], [2.56, 6.73, 36.7], [0.27, 11.16, 36.69], [2.74, 10.9, 36.01], [7.0, 9.3, 35.39], [3.83, 8.6, 35.44], [1.4, 8.95, 34.72], [0.34, 11.21, 33.97], [2.52, 6.69, 34.03], [2.77, 10.9, 33.04], [3.73, 8.66, 32.81], [7.0, 9.27, 32.75], [1.35, 8.93, 31.93]], "largest_force_eV_per_A": 0.049}, "notes_on_the_results": {"warnings": ["The joined cell has rearranged, moving an atom of Se in Sb₂Se₃ by 2.4 Å, and another search could end elsewhere.", "The crystals have begun to react or mix, and the values include that. These atoms have lost at least half of their shortest bonds to their own crystal, and are bonded to the other: 1 Sb of Sb₂Se₃ (from Se to Si)."]}, "run_times": ["structure search with the learned potential PET-MAD and D3 (161 atoms): 654 s on 16 vCPUs (AMD EPYC).", "r²SCAN+rVV10 potentials and edges of a bulk crystal in our DFT code (20 atoms): 27 s on 16 vCPUs (AMD EPYC).", "HSE06 band edges of a bulk crystal in our DFT code (20 atoms): 43 s on 16 vCPUs (AMD EPYC).", "r²SCAN+rVV10 relaxation of a slab in our DFT code, 7 runs (80 to 161 atoms): 51 to 779 s each on 16 vCPUs (AMD EPYC, Intel Xeon).", "r²SCAN+rVV10 single point of a slab in our DFT code, 7 runs (80 to 161 atoms): 62 to 865 s each on 16 vCPUs (AMD EPYC, Intel Xeon)."]}